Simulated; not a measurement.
{"material": "Fm-3m TiN(100) on I4₁/amd ZrSiO₄(110)", "family": "metals on semiconductors and insulators", "design": {"substrate": "ZrSiO4", "film": "TiN", "fit": 1}, "method": "One abrupt interface between two stoichiometric slabs in vacuum, at 0 K, with the film strained to the substrate. Indices are on the axes of each space group's standard setting. Each crystal was relaxed beforehand in r²SCAN+rVV10 in VASP. The learned potential PET-MAD ranked its faces and endings, and with D3 chose the arrangement, and but for magnetic metals and some other magnets set the film's thinning and inner displacements and each slab's far face, which DFT holds as they are. r²SCAN+rVV10 in our DFT code (PAW, 480 eV, dipole correction) relaxed up to 6 Å on each side of the interface, and the same atoms of each slab alone, for up to three pairs of endings. The values are those of the pair with the highest work of separation less the cost of its two cuts, which is the potential's less what the bare slabs gain in DFT. Band edges are those of the unstrained bulk crystals in HSE06, plus any spin–orbit shift from r²SCAN in VASP, lined up by the atoms' potentials in each slab's middle, and followed to the interface along any field there.", "check_against_measurements": {"summary": "The barriers were compared with published measurements on 249 pairs, whatever face was measured and with a pair's two barriers related by its measured gap, and were 0.45 eV off for electrons and 0.53 for holes (root mean square), with the largest misses on wide gaps. Their differences between two substrates under one metal beat predicting none, though for electrons only narrowly without the gaps of over 5 eV, but those between two metals on one substrate didn't: they were 0.44 eV off against 0.38, though 70% of those measured at 0.2 eV or more had the right sign. The works were compared with those of 62 pairs, mostly from liquid drops on ceramics or glass and then raised by 28% (the median by which the solid metals' calculated surface energies exceed their liquids' measured surface tensions), and were 0.76 J/m² too high on average, most of all on nitrides, SiC and diamond, and their differences were worse than predicting none (1.04 against 0.54 J/m²). The dipole is unchecked. Where two metals' barriers were calculated to differ by 0.65 eV or more, the measured difference was typically a third of that, so a ranking of metals is the calculation's, and may not hold in real contacts. The 25 electron barriers that were calculated at 0.6 eV or less, with 1.5 eV or more for holes, were 0.5 eV too low on average. About a fifth of the library was added after this comparison: most of its magnets, ordered alloys and semimetals, every crystal of over 24 atoms, and those with Pr, Nd or a noble gas. Eleven electron barriers with those metals, seven of them Cr's, were then 0.77 eV off, or 0.43 without Cr on BN, which was 2.2 eV too low. Three more were stopped unfinished.", "properties": {"electron barrier": {"bar": "missed, with an error in a change of substrate of 0.63 eV, against a bar of 0.40 and 1.31 for predicting no change", "least_change_taken_as_resolved": "0.65 eV"}, "hole barrier": {"bar": "missed, with an error in a change of substrate of 0.80 eV, against a bar of 0.40 and 1.71 for predicting no change", "least_change_taken_as_resolved": "0.8 eV"}}, "failed": {"a barrier's change between two metals on one substrate": "an error of 0.44 eV, against a bar of 0.40 and 0.38 for predicting no change", "work of separation": "an error in a change of 1.04 J/m², against a bar of 0.45 and 0.54 for predicting no change"}}, "known_limit": "Against measurements of liquid metals on crystals with a gap, this method's works of separation did worse than predicting no change. They are those of ideal, clean faces, and can be many times the measured ones, above all on diamond, SiC and nitrides.", "warnings": ["Nothing tests how far the two crystals would react in time, or whether this interface could be grown. Other faces, endings or oxygen contents can give very different values."], "substrate": {"formula": "ZrSiO4", "space_group": "I4_1/amd", "lattice_lengths_A": [6.605, 6.605, 5.99], "face": "(110)", "cells_in_the_ending": 1, "outer_planes_before_relaxing": "O₂, ZrSi at 0.9 Å, O₂ at 1.7 Å, O₂ at 2.3 Å", "on_the_relaxed_bare_face": "each element's outermost atom lies at a depth of 0.0 Å for O, 0.8 Å for Si and 1.0 Å for Zr", "hse06_gap_eV": 6.49, "r2scan_rvv10_gap_without_spin_orbit_coupling_eV": 5.27, "spin_orbit_coupling_included": true, "bare_ionisation_energy_eV": 9.27, "bare_electron_affinity_eV": 2.78}, "film": {"formula": "TiN", "space_group": "Fm-3m", "lattice_lengths_A": [4.233, 4.233, 4.233], "face": "(100)", "cells_in_the_ending": 1, "outer_planes_before_relaxing": "TiN, TiN at 2.1 Å", "on_the_relaxed_bare_face": "each element's outermost atom lies at a depth of 0.0 Å for N and 0.2 Å for Ti", "note": "The lattice lengths are the unstrained crystal's, and the bare levels the strained film's.", "bare_work_function_eV": 2.88}, "fit": "6 cells of TiN(100) on 2 of ZrSiO₄(110), with [011] along [001], in 56.0 Å² and 168 atoms; the film is strained by +4.0% and +0.1% in the plane and −0.6% along its normal", "values": {"electron_barrier_eV": 1.26, "hole_barrier_eV": 5.23, "work_of_separation_J_per_m2": 1.07, "shortest_distance_across_A": 2.14, "interface_dipole_eV": -1.16}, "standard_errors": {}, "definitions": {"electron_barrier_eV": "The substrate's conduction edge less the Fermi level.", "hole_barrier_eV": "The Fermi level less the substrate's valence edge.", "work_of_separation_J_per_m2": "The energy to part the interface into two relaxed slabs, with the film still strained.", "shortest_distance_across_A": "The shortest distance between an atom of the substrate and one of the film.", "interface_dipole_eV": "How far joining raises the film's levels against the substrate's, from where a common vacuum level puts them."}, "search": ["the learned potential PET-MAD, with D3's dispersion, relaxed 32 placings, and has a work of separation of 1.31 J/m² for this one", "ZrSiO₄ ends, before relaxing and in one cell of its face, in O₂, ZrSi at 0.9 Å, O₂ at 1.7 Å, O₂ at 2.3 Å", "TiN ends, before relaxing and in one cell of its face, in TiN, TiN at 2.1 Å"], "other_endings": [], "bonding": "shortest distance across 2.14 Å (Ti–O, the film's atom first); contacts within 1.17 times their covalent radii and 0.7 Å of both atoms' shortest: Ti–O 7.1 per nm² at 2.14–2.16 Å, N–Zr 1.8 per nm² at 2.55 Å", "structure": {"cell_A": [[3.233, 5.042, 0.0], [-7.864, 5.042, 0.0], [0.0, 0.0, 44.8]], "symbols": "O O Zr Si O O O O Zr Si O O O O Zr Si O O O O Zr Si O O O O Zr Si O O O O Zr Si O O O O Zr Si O O O O Zr Si O O O O Zr Si O O O O Zr Si O O O O Zr Si O O O O Zr Si O O O O Zr Si O O O O Zr Si O O O O Zr Si O O O O Zr Si O O Ti N Ti N Ti N Ti N Ti N Ti N Ti N Ti N Ti N Ti N Ti N Ti N Ti N Ti N Ti N Ti N Ti N Ti N Ti N Ti N Ti N Ti N Ti N Ti N Ti N Ti N Ti N Ti N Ti N Ti N Ti N Ti N Ti N Ti N Ti N Ti N", "substrate_atoms": 96, "positions_from_the_learned_potential_A": [[-3.67, 6.14, 7.06], [-0.95, 3.94, 7.04], [0.46, 5.04, 8.09], [-1.16, 2.52, 7.85], [-4.83, 7.28, 8.79], [0.18, 2.82, 8.8], [-6.54, 5.46, 9.49], [1.9, 4.63, 9.5], [1.62, 2.52, 10.32], [-2.32, 5.04, 10.34], [-0.14, 1.36, 11.2], [-4.49, 8.72, 11.2], [0.6, 3.68, 11.8], [-5.23, 6.41, 11.8], [-1.16, 2.52, 12.67], [0.46, 5.04, 12.67], [-0.85, 4.6, 13.53], [-3.79, 5.48, 13.53], [-4.94, 8.0, 14.14], [0.31, 2.08, 14.14], [-2.32, 5.04, 15.0], [1.62, 2.52, 15.0], [1.47, 3.89, 15.86], [-6.1, 6.2, 15.86], [-3.33, 6.2, 16.47], [-1.3, 3.89, 16.47], [-5.09, 5.04, 17.34], [-1.16, 2.52, 17.34], [-4.78, 7.12, 18.2], [0.15, 2.96, 18.2], [-6.56, 5.48, 18.81], [1.93, 4.6, 18.81], [1.62, 2.52, 19.67], [-2.32, 5.04, 19.67], [-0.13, 1.35, 20.57], [-4.5, 8.73, 20.57], [0.63, 3.64, 21.22], [-5.26, 6.44, 21.22], [-1.13, 2.49, 21.99], [0.5, 5.03, 22.03], [-0.82, 4.61, 22.9], [-3.82, 5.47, 22.91], [-4.88, 7.97, 23.66], [0.25, 2.12, 23.66], [3.23, 5.04, 24.4], [1.62, 2.52, 24.48], [1.47, 4.01, 25.18], [-6.1, 6.07, 25.18], [-1.35, 1.09, 7.06], [-3.26, 8.98, 7.04], [-5.09, 5.04, 8.09], [-3.47, 7.56, 7.85], [-2.51, 2.24, 8.79], [-2.13, 7.86, 8.8], [-0.99, 5.46, 9.49], [-3.65, 4.63, 9.5], [-3.93, 2.52, 10.32], [3.23, 5.04, 10.34], [-2.45, 6.4, 11.2], [-2.18, 3.68, 11.2], [-4.95, 3.68, 11.8], [0.32, 6.41, 11.8], [-3.47, 7.56, 12.67], [-5.09, 5.04, 12.67], [-6.39, 4.6, 13.53], [1.76, 5.48, 13.53], [-2.63, 2.96, 14.14], [-2.0, 7.12, 14.14], [-4.63, 10.08, 15.0], [-0.7, 7.56, 15.0], [-4.08, 3.89, 15.86], [-0.55, 6.2, 15.86], [-1.01, 1.15, 16.47], [-3.62, 8.93, 16.47], [0.46, 5.04, 17.34], [-3.47, 7.56, 17.34], [-2.46, 2.08, 18.2], [-2.17, 8.0, 18.2], [-1.01, 5.48, 18.81], [-3.62, 4.6, 18.81], [-0.7, 7.56, 19.67], [-4.63, 10.08, 19.67], [-2.46, 6.4, 20.58], [-2.17, 3.69, 20.58], [-4.98, 3.7, 21.16], [0.34, 6.38, 21.16], [-3.5, 7.59, 21.99], [-5.14, 5.05, 22.03], [-6.44, 4.62, 22.9], [1.8, 5.47, 22.9], [-2.61, 2.85, 23.47], [-2.02, 7.24, 23.47], [-2.32, 5.04, 24.2], [-0.7, 7.56, 24.37], [-3.71, 3.88, 25.26], [-0.93, 6.2, 25.26], [-4.63, 10.08, 37.6], [1.11, 4.62, 37.76], [1.11, 4.62, 35.62], [-4.63, 10.08, 35.64], [3.23, 5.04, 33.55], [1.11, 4.62, 33.52], [1.11, 4.62, 31.42], [3.23, 5.04, 31.44], [3.23, 5.04, 29.31], [1.11, 4.61, 29.31], [1.11, 4.56, 27.25], [3.23, 5.04, 27.07], [-2.01, 8.4, 37.6], [-4.13, 7.98, 37.76], [-4.13, 7.98, 35.62], [-2.01, 8.4, 35.64], [-2.01, 8.4, 33.55], [-4.13, 7.98, 33.52], [-4.13, 7.99, 31.43], [-2.01, 8.4, 31.46], [-5.23, 3.38, 29.35], [-4.12, 7.98, 29.35], [-4.09, 7.97, 27.4], [-2.05, 8.4, 27.28], [0.61, 6.72, 37.6], [-1.51, 6.3, 37.76], [-1.51, 6.3, 35.62], [0.61, 6.72, 35.64], [0.61, 6.72, 33.55], [-1.51, 6.3, 33.52], [-1.51, 6.3, 31.42], [0.61, 6.72, 31.46], [0.59, 6.71, 29.35], [-1.51, 6.3, 29.34], [-1.46, 6.28, 27.31], [-2.59, 1.68, 27.29], [-6.25, 7.56, 37.6], [-0.5, 2.1, 37.76], [-0.5, 2.1, 35.62], [-6.25, 7.56, 35.64], [1.61, 2.52, 33.55], [-0.5, 2.1, 33.52], [-0.51, 2.1, 31.43], [1.61, 2.52, 31.47], [1.61, 2.52, 29.38], [-0.52, 2.1, 29.35], [-0.55, 2.11, 27.4], [1.61, 2.52, 27.36], [-3.63, 5.88, 37.6], [-5.74, 5.46, 37.76], [-5.75, 5.46, 35.62], [-3.63, 5.88, 35.64], [-3.63, 5.88, 33.55], [-5.75, 5.46, 33.52], [-5.75, 5.46, 31.42], [-3.63, 5.88, 31.45], [-3.63, 5.87, 29.33], [-5.75, 5.46, 29.31], [-5.74, 5.52, 27.25], [-3.63, 5.93, 27.19], [-1.0, 4.2, 37.6], [-3.12, 3.78, 37.76], [-3.13, 3.78, 35.62], [-1.0, 4.2, 35.64], [-1.01, 4.2, 33.55], [-3.12, 3.78, 33.52], [-3.13, 3.79, 31.42], [-1.01, 4.2, 31.45], [-1.01, 4.21, 29.33], [-3.13, 3.78, 29.34], [-3.18, 3.81, 27.31], [-1.01, 4.16, 27.18]], "relaxed_positions_A": [[-3.67, 6.14, 7.06], [-0.95, 3.94, 7.04], [0.46, 5.04, 8.09], [-1.16, 2.52, 7.85], [-4.83, 7.28, 8.79], [0.18, 2.82, 8.8], [-6.54, 5.46, 9.49], [1.9, 4.63, 9.5], [1.62, 2.52, 10.32], [-2.32, 5.04, 10.34], [-0.14, 1.36, 11.2], [-4.49, 8.72, 11.2], [0.6, 3.68, 11.8], [-5.23, 6.41, 11.8], [-1.16, 2.52, 12.67], [0.46, 5.04, 12.67], [-0.85, 4.6, 13.53], [-3.79, 5.48, 13.53], [-4.94, 8.0, 14.14], [0.31, 2.08, 14.14], [-2.32, 5.04, 15.0], [1.62, 2.52, 15.0], [1.47, 3.89, 15.86], [-6.1, 6.2, 15.86], [-3.33, 6.2, 16.47], [-1.3, 3.89, 16.47], [-5.09, 5.04, 17.34], [-1.16, 2.52, 17.34], [-4.78, 7.12, 18.2], [0.15, 2.96, 18.2], [-6.56, 5.48, 18.81], [1.93, 4.6, 18.81], [1.62, 2.52, 19.67], [-2.32, 5.04, 19.67], [-0.14, 1.37, 20.53], [-4.5, 8.72, 20.53], [0.63, 3.65, 21.18], [-5.26, 6.44, 21.18], [-1.13, 2.49, 22.01], [0.5, 5.03, 22.01], [-0.83, 4.6, 22.86], [-3.8, 5.49, 22.86], [-4.88, 7.97, 23.61], [0.25, 2.11, 23.61], [3.23, 5.04, 24.43], [1.62, 2.52, 24.44], [1.43, 4.01, 25.12], [-6.06, 6.07, 25.12], [-1.35, 1.09, 7.06], [-3.26, 8.98, 7.04], [-5.09, 5.04, 8.09], [-3.47, 7.56, 7.85], [-2.51, 2.24, 8.79], [-2.13, 7.86, 8.8], [-0.99, 5.46, 9.49], [-3.65, 4.63, 9.5], [-3.93, 2.52, 10.32], [3.23, 5.04, 10.34], [-2.45, 6.4, 11.2], [-2.18, 3.68, 11.2], [-4.95, 3.68, 11.8], [0.32, 6.41, 11.8], [-3.47, 7.56, 12.67], [-5.09, 5.04, 12.67], [-6.39, 4.6, 13.53], [1.76, 5.48, 13.53], [-2.63, 2.96, 14.14], [-2.0, 7.12, 14.14], [-4.63, 10.08, 15.0], [-0.7, 7.56, 15.0], [-4.08, 3.89, 15.86], [-0.55, 6.2, 15.86], [-1.01, 1.15, 16.47], [-3.62, 8.93, 16.47], [0.46, 5.04, 17.34], [-3.47, 7.56, 17.34], [-2.46, 2.08, 18.2], [-2.17, 8.0, 18.2], [-1.01, 5.48, 18.81], [-3.62, 4.6, 18.81], [-0.7, 7.56, 19.67], [-4.63, 10.08, 19.67], [-2.47, 6.41, 20.54], [-2.16, 3.67, 20.54], [-4.96, 3.71, 21.13], [0.33, 6.38, 21.13], [-3.51, 7.6, 22.01], [-5.13, 5.05, 22.01], [-6.44, 4.61, 22.86], [1.81, 5.48, 22.86], [-2.6, 2.85, 23.44], [-2.03, 7.24, 23.43], [-2.32, 5.04, 24.21], [-0.7, 7.56, 24.33], [-3.74, 3.89, 25.19], [-0.89, 6.19, 25.19], [-4.63, 10.08, 37.52], [1.12, 4.62, 37.68], [1.11, 4.62, 35.54], [-4.63, 10.08, 35.56], [3.23, 5.04, 33.47], [1.11, 4.62, 33.45], [1.13, 4.61, 31.35], [3.23, 5.04, 31.37], [3.23, 5.04, 29.23], [1.11, 4.62, 29.24], [1.1, 4.54, 27.18], [3.23, 5.04, 26.98], [-2.01, 8.4, 37.52], [-4.13, 7.98, 37.68], [-4.13, 7.98, 35.54], [-2.01, 8.4, 35.56], [-2.01, 8.4, 33.47], [-4.13, 7.98, 33.45], [-4.13, 7.98, 31.35], [-2.01, 8.41, 31.39], [-5.24, 3.37, 29.3], [-4.12, 7.99, 29.26], [-4.05, 7.98, 27.31], [-2.03, 8.4, 27.24], [0.61, 6.72, 37.52], [-1.51, 6.3, 37.68], [-1.51, 6.3, 35.54], [0.61, 6.72, 35.56], [0.61, 6.72, 33.47], [-1.51, 6.3, 33.45], [-1.49, 6.29, 31.35], [0.61, 6.72, 31.39], [0.6, 6.71, 29.3], [-1.51, 6.3, 29.28], [-1.44, 6.27, 27.26], [-2.6, 1.68, 27.24], [-6.25, 7.56, 37.52], [-0.5, 2.1, 37.68], [-0.5, 2.1, 35.54], [-6.25, 7.56, 35.56], [1.61, 2.52, 33.47], [-0.5, 2.1, 33.45], [-0.51, 2.1, 31.35], [1.62, 2.52, 31.39], [1.62, 2.52, 29.3], [-0.52, 2.1, 29.26], [-0.58, 2.11, 27.31], [1.62, 2.52, 27.29], [-3.63, 5.88, 37.52], [-5.74, 5.46, 37.68], [-5.75, 5.46, 35.54], [-3.63, 5.88, 35.56], [-3.63, 5.88, 33.47], [-5.74, 5.46, 33.45], [-5.76, 5.48, 31.35], [-3.63, 5.89, 31.38], [-3.62, 5.87, 29.28], [-5.75, 5.47, 29.24], [-5.73, 5.54, 27.18], [-3.63, 5.93, 27.13], [-1.0, 4.2, 37.52], [-3.12, 3.78, 37.68], [-3.12, 3.78, 35.54], [-1.0, 4.2, 35.56], [-1.01, 4.2, 33.47], [-3.12, 3.78, 33.45], [-3.14, 3.8, 31.35], [-1.0, 4.2, 31.38], [-1.01, 4.21, 29.28], [-3.13, 3.78, 29.28], [-3.19, 3.82, 27.26], [-1.01, 4.16, 27.13]], "largest_force_eV_per_A": 0.022}, "run_times": ["structure search with the learned potential PET-MAD and D3 (168 atoms): 469 s on 16 vCPUs (AMD EPYC).", "r²SCAN+rVV10 potentials and edges of a bulk crystal in our DFT code (12 atoms): 5 s on 16 vCPUs (AMD EPYC).", "HSE06 band edges of a bulk crystal in our DFT code (12 atoms): 9 s on 16 vCPUs (AMD EPYC).", "r²SCAN+rVV10 relaxation of a slab in our DFT code, 3 runs (72 to 168 atoms): 56 to 527 s each on 16 vCPUs (AMD EPYC).", "r²SCAN+rVV10 single point of a slab in our DFT code, 3 runs (72 to 168 atoms): 55 to 278 s each on 16 vCPUs (AMD EPYC)."]}